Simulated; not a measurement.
{"material": "C2/m Al₂O₃(100) on F-43m TiCoSb(100)", "family": "junctions of semiconductors and insulators", "design": {"substrate": "TiCoSb", "film": "Al2O3 C2/m", "fit": 1}, "method": "One abrupt interface between two stoichiometric slabs in vacuum, at 0 K, with the film strained to the substrate. Indices are on the axes of each space group's standard setting. Each crystal was relaxed beforehand in r²SCAN+rVV10 in VASP. The learned potential PET-MAD ranked its faces and endings, and with D3 chose the arrangement, and but for magnetic metals and some other magnets set the film's thinning and inner displacements and each slab's far face, which DFT holds as they are. r²SCAN+rVV10 in our DFT code (PAW, 480 eV, dipole correction) relaxed up to 6 Å on each side of the interface, and the same atoms of each slab alone, for up to three pairs of endings. The values are those of the pair with the highest work of separation less the cost of its two cuts, which is the potential's less what the bare slabs gain in DFT. Band edges are those of the unstrained bulk crystals in HSE06, plus any spin–orbit shift from r²SCAN in VASP, lined up by the atoms' potentials in each slab's middle, and followed to the interface along any field there.", "check_against_measurements": {"summary": "The valence offsets were compared with published measurements on 103 pairs, whatever face was measured, and the conduction offsets on 40, many of them derived from measured gaps. They were 0.91 and 0.93 eV off (root mean square). Half of the valence offsets were within 0.38 eV, but 19 missed by over 1 eV, and the worst by 3.9 eV. Sorted afterwards, those with a face that is said to be made neutral by a partly filled plane, or with a warning of a field, did no better than predicting no change, and those with a gap of over 6 eV were about 1.2 eV off. The work and the dipole are unchecked. About a fifth of the library was added after this comparison: most of its magnets, ordered alloys and semimetals, every crystal of over 24 atoms, and those with Pr, Nd or a noble gas.", "properties": {"valence offset": {"bar": "missed, with a mean error in a change of 0.92 eV, against a bar of 0.35 and 1.76 for predicting no change", "least_change_taken_as_resolved": "0.95 eV"}, "conduction offset": {"bar": "missed, with a mean error in a change of 0.70 eV, against a bar of 0.35 and 1.42 for predicting no change", "least_change_taken_as_resolved": "0.95 eV"}}}, "known_limit": "Our DFT code often warns that a k-mesh, which is shifted off Γ, lacks the crystal's symmetry. For 107 bulk crystals with that warning, the HSE06 gaps were within 0.1 eV of VASP's. Its effect on the slabs is untested.", "warnings": ["Nothing tests how far the two crystals would react in time, or whether this interface could be grown. Other faces, endings or oxygen contents can give very different values."], "caution": "Some of these results are doubtful; see the notes after them.", "substrate": {"formula": "TiCoSb", "space_group": "F-43m", "lattice_lengths_A": [5.84, 5.84, 5.84], "face": "(100)", "cells_in_the_ending": 2, "outer_planes_before_relaxing": "Co, Ti₂Sb₂ at 1.5 Å, Co₂ at 2.9 Å", "on_the_relaxed_bare_face": "each element's outermost atom lies at a depth of 0.0 Å for Co, 1.0 Å for Sb and 1.2 Å for Ti", "hse06_gap_eV": 1.4, "r2scan_rvv10_gap_without_spin_orbit_coupling_eV": 1.21, "spin_orbit_coupling_included": true, "bare_ionisation_energy_eV": 4.63, "bare_electron_affinity_eV": 3.23}, "film": {"formula": "Al2O3", "space_group": "C2/m", "lattice_lengths_A": [11.754, 2.903, 5.61], "face": "(100)", "cells_in_the_ending": 1, "outer_planes_before_relaxing": "AlO₂, Al at 0.9 Å, O₂ at 2.0 Å", "on_the_relaxed_bare_face": "each element's outermost atom lies at a depth of 0.0 Å for O and 0.3 Å for Al", "note": "The lattice lengths are the unstrained crystal's, and the bare levels the strained film's.", "hse06_gap_eV": 6.64, "r2scan_rvv10_gap_without_spin_orbit_coupling_eV": 5.57, "spin_orbit_coupling_included": false, "bare_ionisation_energy_eV": 7.92, "bare_electron_affinity_eV": 1.28}, "fit": "2 cells of Al₂O₃(100) on 2 of TiCoSb(100), with [010] along [001], in 34.1 Å² and 128 atoms; the film is strained by +4.1% and +0.6% in the plane and −2.5% along its normal", "values": {"valence_offset_eV": -3.45, "conduction_offset_eV": 1.79, "work_of_separation_J_per_m2": 0.9, "shortest_distance_across_A": 1.97, "interface_dipole_eV": -0.16, "alignment": "straddling (type I), with the lower conduction edge in TiCoSb and the higher valence edge in TiCoSb"}, "standard_errors": {}, "definitions": {"valence_offset_eV": "The film's valence edge less the substrate's.", "conduction_offset_eV": "The film's conduction edge less the substrate's.", "work_of_separation_J_per_m2": "The energy to part the interface into two relaxed slabs, with the film still strained.", "shortest_distance_across_A": "The shortest distance between an atom of the substrate and one of the film.", "interface_dipole_eV": "How far joining raises the film's levels against the substrate's, from where a common vacuum level puts them."}, "search": ["the learned potential PET-MAD, with D3's dispersion, relaxed 32 placings, and has a work of separation of 0.90 J/m² for this one", "TiCoSb(100) is made neutral by a partly filled outer plane, and ends, before relaxing and in 2 cells of its face, in Co, Ti₂Sb₂ at 1.5 Å, Co₂ at 2.9 Å", "Al₂O₃ ends, before relaxing and in one cell of its face, in AlO₂, Al at 0.9 Å, O₂ at 2.0 Å"], "other_endings": [], "bonding": "shortest distance across 1.97 Å (O–Co, the film's atom first); contacts within 1.17 times their covalent radii and 0.7 Å of both atoms' shortest: O–Co 2.9 per nm² at 1.97 Å, Al–Co 2.9 per nm² at 2.65 Å", "structure": {"cell_A": [[4.129, 4.129, 0.0], [-4.129, 4.129, 0.0], [0.0, 0.0, 60.48]], "symbols": "Co Ti Sb Ti Sb Co Co Ti Sb Ti Sb Co Co Ti Sb Ti Sb Co Co Ti Sb Ti Sb Co Co Ti Sb Ti Sb Co Co Ti Sb Ti Sb Co Co Ti Sb Ti Sb Co Co Ti Sb Ti Sb Co O O Al Al O O Al Al O O O O Al Al O O Al Al O O O O Al Al O O Al Al O O O O Al Al O O Al Al O O O O Al Al O O Al Al O O O O Al Al O O Al Al O O O O Al Al O O Al Al O O O O Al Al O O Al Al O O", "substrate_atoms": 48, "positions_from_the_learned_potential_A": [[0.0, 6.2, 7.64], [-1.87, 6.2, 8.93], [-0.0, 3.93, 8.68], [1.87, 6.2, 8.92], [-0.0, 0.21, 8.67], [-2.07, 4.13, 10.27], [2.06, 4.13, 10.26], [-4.13, 4.13, 11.67], [2.06, 6.19, 11.74], [0.0, 4.13, 11.67], [-2.06, 6.19, 11.75], [0.0, 6.19, 13.17], [0.0, 2.06, 13.17], [-2.06, 6.19, 14.63], [0.0, 4.13, 14.63], [2.06, 6.19, 14.63], [0.0, 0.0, 14.63], [-2.06, 4.13, 16.09], [2.06, 4.13, 16.09], [-0.0, 0.0, 17.55], [2.06, 6.19, 17.55], [0.0, 4.13, 17.55], [-2.06, 6.19, 17.55], [0.0, 6.19, 19.01], [0.0, 2.06, 19.01], [2.06, 2.06, 20.47], [0.0, 4.13, 20.47], [-2.06, 2.06, 20.47], [0.0, 0.0, 20.47], [-2.06, 4.13, 21.93], [2.06, 4.13, 21.93], [-0.0, 0.0, 23.39], [-2.06, 2.06, 23.39], [0.0, 4.13, 23.39], [2.06, 2.06, 23.39], [0.0, 6.19, 24.85], [0.0, 2.06, 24.85], [2.06, 2.06, 26.32], [-0.0, 4.13, 26.28], [-2.06, 2.06, 26.33], [4.13, 4.13, 26.28], [-2.06, 4.13, 27.75], [2.06, 4.14, 27.75], [0.0, 0.2, 29.09], [1.87, 6.2, 29.31], [-0.01, 3.94, 29.11], [-1.89, 6.2, 29.29], [0.02, 2.02, 30.45], [3.44, 4.31, 52.84], [1.67, 6.08, 52.82], [-0.54, 2.1, 52.58], [0.49, 7.26, 52.09], [-2.62, 4.18, 51.09], [-0.52, 2.09, 50.77], [2.55, 5.21, 49.82], [-2.55, 4.11, 49.22], [1.4, 6.36, 49.11], [3.7, 4.06, 49.03], [-2.66, 4.22, 47.3], [1.68, 4.01, 47.2], [3.58, 4.18, 47.14], [-1.53, 3.09, 46.45], [1.53, 6.23, 45.48], [3.66, 4.1, 45.3], [0.52, 1.04, 44.33], [1.61, 6.15, 43.64], [-0.63, 2.19, 43.59], [-0.4, 6.1, 43.48], [1.48, 6.27, 41.74], [3.77, 3.99, 41.64], [-2.6, 4.16, 41.58], [2.62, 5.14, 40.9], [-0.52, 2.08, 39.93], [-2.52, 4.08, 39.74], [0.54, 7.22, 38.77], [-0.44, 2.0, 38.09], [3.52, 4.24, 38.03], [1.68, 6.09, 37.92], [-0.56, 2.13, 36.18], [-0.33, 6.02, 36.08], [1.56, 6.2, 36.03], [0.6, 0.99, 35.4], [3.66, 4.11, 34.44], [1.64, 6.13, 34.15], [0.61, 5.1, 33.17], [3.68, 4.04, 32.65], [-0.56, 6.27, 32.44], [1.79, 3.94, 32.4], [1.38, 2.25, 52.84], [-0.39, 4.02, 52.82], [1.53, 4.16, 52.58], [-1.58, 5.2, 52.09], [-0.55, 6.24, 51.09], [1.54, 4.15, 50.77], [0.48, 3.14, 49.82], [-0.48, 6.18, 49.22], [-0.67, 4.29, 49.11], [1.64, 1.99, 49.03], [-0.6, 6.29, 47.3], [-0.38, 1.94, 47.2], [1.51, 2.11, 47.14], [0.54, 5.15, 46.45], [-0.53, 4.16, 45.48], [1.59, 2.03, 45.3], [2.58, 3.11, 44.33], [-0.45, 4.08, 43.64], [1.44, 4.26, 43.59], [-2.47, 4.04, 43.48], [-0.58, 4.21, 41.74], [1.7, 1.92, 41.64], [-0.54, 6.23, 41.58], [0.56, 3.07, 40.9], [1.55, 4.15, 39.93], [-0.45, 6.15, 39.74], [-1.53, 5.16, 38.77], [1.63, 4.06, 38.09], [1.45, 2.17, 38.03], [-0.39, 4.02, 37.92], [1.5, 4.19, 36.18], [-2.38, 3.96, 36.09], [-0.5, 4.13, 36.02], [2.65, 3.03, 35.39], [1.59, 2.04, 34.4], [-0.43, 4.05, 34.13], [-1.52, 3.07, 33.17], [1.68, 2.01, 32.56], [-2.68, 4.22, 32.43], [-0.36, 1.89, 32.36]], "relaxed_positions_A": [[0.0, 6.2, 7.64], [-1.87, 6.2, 8.93], [-0.0, 3.93, 8.68], [1.87, 6.2, 8.92], [-0.0, 0.21, 8.67], [-2.07, 4.13, 10.27], [2.06, 4.13, 10.26], [-4.13, 4.13, 11.67], [2.06, 6.19, 11.74], [0.0, 4.13, 11.67], [-2.06, 6.19, 11.75], [0.0, 6.19, 13.17], [0.0, 2.06, 13.17], [-2.06, 6.19, 14.63], [0.0, 4.13, 14.63], [2.06, 6.19, 14.63], [0.0, 0.0, 14.63], [-2.06, 4.13, 16.09], [2.06, 4.13, 16.09], [0.0, 0.0, 17.55], [2.06, 6.19, 17.55], [0.0, 4.13, 17.55], [-2.06, 6.19, 17.55], [0.0, 6.19, 19.01], [0.0, 2.06, 19.01], [2.06, 2.06, 20.47], [0.0, 4.13, 20.47], [-2.06, 2.06, 20.47], [0.0, 0.0, 20.47], [-2.06, 4.13, 21.93], [2.06, 4.13, 21.93], [0.0, 0.0, 23.39], [-2.06, 2.06, 23.39], [0.0, 4.13, 23.39], [2.06, 2.06, 23.39], [0.0, 6.19, 24.85], [0.0, 2.06, 24.85], [2.05, 2.07, 26.33], [0.0, 4.14, 26.28], [-2.05, 2.07, 26.34], [4.13, 4.12, 26.28], [-2.05, 4.14, 27.74], [2.06, 4.13, 27.74], [0.0, 0.18, 29.14], [1.91, 6.2, 29.31], [0.01, 3.97, 29.14], [-1.89, 6.21, 29.32], [0.03, 2.01, 30.5], [3.43, 4.28, 52.9], [1.66, 6.05, 52.88], [-0.55, 2.07, 52.64], [0.48, 7.24, 52.15], [-2.63, 4.15, 51.15], [-0.53, 2.06, 50.83], [2.54, 5.18, 49.88], [-2.56, 4.08, 49.28], [1.39, 6.33, 49.17], [3.69, 4.03, 49.09], [-2.67, 4.2, 47.36], [1.68, 3.98, 47.26], [3.57, 4.15, 47.2], [-1.53, 3.06, 46.51], [1.52, 6.2, 45.54], [3.65, 4.07, 45.35], [0.51, 1.01, 44.38], [1.6, 6.12, 43.7], [-0.64, 2.16, 43.64], [-0.41, 6.08, 43.54], [1.47, 6.24, 41.8], [3.76, 3.96, 41.7], [-2.61, 4.13, 41.64], [2.61, 5.11, 40.96], [-0.53, 2.05, 39.99], [-2.53, 4.05, 39.8], [0.53, 7.19, 38.83], [-0.45, 1.97, 38.14], [3.51, 4.21, 38.09], [1.67, 6.06, 37.98], [-0.57, 2.1, 36.25], [-0.34, 5.99, 36.16], [1.55, 6.17, 36.07], [0.59, 0.96, 35.45], [3.65, 4.08, 34.51], [1.63, 6.1, 34.22], [0.6, 5.07, 33.23], [3.67, 4.01, 32.71], [-0.57, 6.25, 32.51], [1.78, 3.92, 32.47], [1.37, 2.22, 52.9], [-0.4, 3.99, 52.88], [1.52, 4.13, 52.64], [-1.59, 5.17, 52.15], [-0.56, 6.21, 51.15], [1.53, 4.12, 50.83], [0.47, 3.12, 49.88], [-0.49, 6.15, 49.28], [-0.68, 4.27, 49.17], [1.63, 1.96, 49.09], [-0.61, 6.26, 47.36], [-0.39, 1.91, 47.26], [1.5, 2.09, 47.2], [0.53, 5.13, 46.51], [-0.54, 4.13, 45.54], [1.58, 2.01, 45.35], [2.57, 3.08, 44.38], [-0.46, 4.05, 43.7], [1.43, 4.23, 43.64], [-2.48, 4.01, 43.54], [-0.59, 4.18, 41.8], [1.69, 1.9, 41.7], [-0.55, 6.2, 41.64], [0.55, 3.04, 40.96], [1.54, 4.12, 39.99], [-0.46, 6.12, 39.8], [-1.54, 5.13, 38.83], [1.62, 4.04, 38.14], [1.44, 2.15, 38.09], [-0.4, 4.0, 37.98], [1.49, 4.16, 36.24], [-2.39, 3.93, 36.16], [-0.51, 4.11, 36.07], [2.64, 3.0, 35.44], [1.58, 2.01, 34.45], [-0.44, 4.02, 34.2], [-1.52, 3.03, 33.22], [1.65, 1.98, 32.59], [-2.7, 4.18, 32.5], [-0.35, 1.86, 32.43]], "largest_force_eV_per_A": 0.057}, "notes_on_the_results": {"warnings": ["Alone, the slab of TiCoSb has states deep in its gap, as a face that isn't fully reconstructed does. Its bare levels, the dipole and the work may therefore be far from a real surface's, and so may the line-up where the crystals hardly bond.", "The joined cell has next to no gap in r²SCAN, so the offsets depend on how the states there are filled."]}, "run_times": ["structure search with the learned potential PET-MAD and D3 (128 atoms): 339 s on 16 vCPUs (AMD EPYC).", "r²SCAN+rVV10 potentials and edges of a bulk crystal in our DFT code, 2 runs (3 to 10 atoms): 5 to 10 s each on 16 vCPUs (Intel Xeon).", "HSE06 band edges of a bulk crystal in our DFT code, 2 runs (3 to 10 atoms): 9 to 27 s each on 16 vCPUs (AMD EPYC, Intel Xeon).", "r²SCAN+rVV10 relaxation of a slab in our DFT code, 3 runs (48 to 128 atoms): 130 to 946 s each on 16 vCPUs (AMD EPYC, Intel Xeon).", "r²SCAN+rVV10 single point of a slab in our DFT code, 3 runs (48 to 128 atoms): 22 to 119 s each on 16 vCPUs (AMD EPYC)."]}